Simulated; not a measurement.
{"series": "Cu clusters on Ge(100)-(2×1), with one H on each dimer atom", "what_changes": "the number of atoms", "about": "These values are gathered from the members' own records, and the series may have further members that aren't given here. A pair of members is compared in the methods that have both. The methods disagree on it if two put it in opposite orders, each by more than any stated margin, and it's otherwise too close to tell if one is within that margin. Signs are counted likewise. A percentage is null where the mean size is within the margin. Agreement between methods doesn't show that they're right.", "quantities": [{"quantity": "heaped less flat, for the whole cluster (positive if flat is lower), in eV", "methods_and_checks": ["Slab DFT in our DFT code, on the lowest flat and heaped clusters that a search with learned potentials and DFT found. Each semilocal method relaxed those, and any hybrid's or VASP's values are single points. A positive binding is a gain. One that breaks or much stretches a bond of the slab counts as reacted, and is used only where no other was found, or where most clusters react. A cluster is heaped if an atom sits on top of others, or stands over 1.2 Å above one and clearly further from the slab, so an upright one counts. Any other is called flat, and can be tilted, puckered or even three-dimensional. Either may be a saddle. This method missed our own marks against measurements. In r²SCAN+rVV10, dimers' binding on metals had a median error of 47% (0.09 eV; always guessing the measured median gives 34%), too strong in 6 of 14, with the right sign in 10 of 11 changes over 0.1 eV. Lone atoms' binding, nearly all on metals, had a median error of 26% (0.53 eV; always guessing the measured median gives 15%), too strong in 21 of 26, with the right sign in 48 of 62 changes over 0.1 eV. Whether the flat cluster of six is the lower gave the observed wetting in 50 of 59 pairs, and wrongly said 'wets' in 9 and 'does not wet' in 0, while guessing that metals alone are wetted gets 50. No nitride, silica or passivated face was among these. The search can miss a form's lowest cluster, and the slab, its mesh or a sheet's cell can be too small. A search of twice the effort from another seed, on 25 random pairs whose surface mostly stays intact, ended over 0.1 eV lower for 8 of 129 structures and as much higher for 1 (by at most 1.2 eV, or 11% of that one's binding against free atoms). It found 6 forms that the first hadn't, and missed 3. With a denser mesh (and a metal one layer thicker) or a wider sheet, the binding per atom of 12 clusters of four against free atoms moved by at most 0.09 eV (2%). Heaped less flat moved by at most 0.11 eV (10% of its mean size), but for one case whose new search missed the lowest heap, by 2.0 eV."], "members": [{"member": "2 atoms", "note": "A reacted structure lies 1.1 eV lower in r²SCAN+rVV10. Its own record lists doubts.", "r²SCAN+rVV10": 0.64, "PBEsol": 0.75, "rev-vdW-DF2": 0.52, "HSE06+D3(BJ)": 0.47}, {"member": "3 atoms", "note": "Its flat form's atoms differ in height by 1.6 Å, so that form isn't a level layer. A reacted structure lies 1.2 eV lower in r²SCAN+rVV10. Its own record lists doubts.", "r²SCAN+rVV10": 0.0, "PBEsol": 0.01, "rev-vdW-DF2": 0.0}, {"member": "4 atoms", "note": "Its flat form's atoms differ in height by 1.6 Å, so that form isn't a level layer. A reacted structure lies 2.0 eV lower in r²SCAN+rVV10. Its own record lists doubts.", "r²SCAN+rVV10": 0.29, "PBEsol": 0.1, "rev-vdW-DF2": 0.19, "HSE06+D3(BJ)": 0.15}, {"member": "5 atoms", "note": "Its heaped form reaches 1.4 Å deeper than the flat one, into the surface or a hollow of it, and so isn't a mound on top. A reacted structure lies 1.6 eV lower in r²SCAN+rVV10. Its own record lists doubts.", "r²SCAN+rVV10": -0.01, "PBEsol": -0.01, "rev-vdW-DF2": -0.07}], "agreement": {"margin": 0.05, "all methods": {"on_each_member's_sign": {"agree": 2, "disagree": 0, "too_close_to_tell": 2}, "on_each_pair's_order": {"agree": 5, "disagree": 0, "too_close_to_tell": 1}}, "PBEsol against r²SCAN+rVV10": {"on_each_member's_sign": {"agree": 2, "disagree": 0, "too_close_to_tell": 2}, "on_each_pair's_order": {"agree": 5, "disagree": 0, "too_close_to_tell": 1}, "mean_difference": -0.0175, "mean_absolute_difference_as_percent_of_the_mean_size": 33.0, "mean_absolute_difference_in_changes_between_members_as_percent_of_their_mean_size": 40.6}, "rev-vdW-DF2 against r²SCAN+rVV10": {"on_each_member's_sign": {"agree": 2, "disagree": 0, "too_close_to_tell": 2}, "on_each_pair's_order": {"agree": 5, "disagree": 0, "too_close_to_tell": 1}, "mean_difference": -0.07, "mean_absolute_difference_as_percent_of_the_mean_size": 29.8, "mean_absolute_difference_in_changes_between_members_as_percent_of_their_mean_size": 17.9}, "HSE06+D3(BJ) against r²SCAN+rVV10": {"on_each_member's_sign": {"agree": 2, "disagree": 0}, "on_each_pair's_order": {"agree": 1, "disagree": 0}, "mean_difference": -0.155, "mean_absolute_difference_as_percent_of_the_mean_size": 33.3, "mean_absolute_difference_in_changes_between_members_as_percent_of_their_mean_size": 8.6}}}, {"quantity": "binding of the last atom, against a lone adatom, in eV", "methods_and_checks": ["Slab DFT in our DFT code, on the lowest flat and heaped clusters that a search with learned potentials and DFT found. Each semilocal method relaxed those, and any hybrid's or VASP's values are single points. A positive binding is a gain. One that breaks or much stretches a bond of the slab counts as reacted, and is used only where no other was found, or where most clusters react. A cluster is heaped if an atom sits on top of others, or stands over 1.2 Å above one and clearly further from the slab, so an upright one counts. Any other is called flat, and can be tilted, puckered or even three-dimensional. Either may be a saddle. This method missed our own marks against measurements. In r²SCAN+rVV10, dimers' binding on metals had a median error of 47% (0.09 eV; always guessing the measured median gives 34%), too strong in 6 of 14, with the right sign in 10 of 11 changes over 0.1 eV. Lone atoms' binding, nearly all on metals, had a median error of 26% (0.53 eV; always guessing the measured median gives 15%), too strong in 21 of 26, with the right sign in 48 of 62 changes over 0.1 eV. Whether the flat cluster of six is the lower gave the observed wetting in 50 of 59 pairs, and wrongly said 'wets' in 9 and 'does not wet' in 0, while guessing that metals alone are wetted gets 50. No nitride, silica or passivated face was among these. The search can miss a form's lowest cluster, and the slab, its mesh or a sheet's cell can be too small. A search of twice the effort from another seed, on 25 random pairs whose surface mostly stays intact, ended over 0.1 eV lower for 8 of 129 structures and as much higher for 1 (by at most 1.2 eV, or 11% of that one's binding against free atoms). It found 6 forms that the first hadn't, and missed 3. With a denser mesh (and a metal one layer thicker) or a wider sheet, the binding per atom of 12 clusters of four against free atoms moved by at most 0.09 eV (2%). Heaped less flat moved by at most 0.11 eV (10% of its mean size), but for one case whose new search missed the lowest heap, by 2.0 eV."], "members": [{"member": "2 atoms", "note": "In r²SCAN+rVV10 the lone adatom has sunk into the surface, while 2 of the 2 atoms of the cluster that the energies use lie over 1.5 Å higher. So its bindings against lone adatoms include the cost of bringing those up, and don't say how atoms bind when they meet on top of the surface. A reacted structure lies 1.1 eV lower in r²SCAN+rVV10. Its own record lists doubts.", "r²SCAN+rVV10": 0.9, "PBEsol": 0.54, "rev-vdW-DF2": 0.84, "HSE06+D3(BJ)": 1.07}, {"member": "3 atoms", "note": "In r²SCAN+rVV10 the lone adatom has sunk into the surface, while 2 of the 3 atoms of the cluster that the energies use lie over 1.5 Å higher. So its bindings against lone adatoms include the cost of bringing those up, and don't say how atoms bind when they meet on top of the surface. Its flat form's atoms differ in height by 1.6 Å, so that form isn't a level layer. A reacted structure lies 1.2 eV lower in r²SCAN+rVV10. Its own record lists doubts.", "r²SCAN+rVV10": 0.91, "PBEsol": 0.76, "rev-vdW-DF2": 0.85}, {"member": "4 atoms", "note": "In r²SCAN+rVV10 the lone adatom has sunk into the surface, while 2 of the 4 atoms of the cluster that the energies use lie over 1.5 Å higher. So its bindings against lone adatoms include the cost of bringing those up, and don't say how atoms bind when they meet on top of the surface. Its flat form's atoms differ in height by 1.6 Å, so that form isn't a level layer. A reacted structure lies 2.0 eV lower in r²SCAN+rVV10. Its own record lists doubts.", "r²SCAN+rVV10": 1.11, "PBEsol": 0.9, "rev-vdW-DF2": 0.9}, {"member": "5 atoms", "note": "In r²SCAN+rVV10 the lone adatom has sunk into the surface, while 3 of the 5 atoms of the cluster that the energies use lie over 1.5 Å higher. So its bindings against lone adatoms include the cost of bringing those up, and don't say how atoms bind when they meet on top of the surface. Its heaped form reaches 1.4 Å deeper than the flat one, into the surface or a hollow of it, and so isn't a mound on top. A reacted structure lies 1.6 eV lower in r²SCAN+rVV10. Its own record lists doubts.", "r²SCAN+rVV10": 1.11, "PBEsol": 0.94, "rev-vdW-DF2": 1.14}, {"member": "6 atoms", "note": "In r²SCAN+rVV10 the lone adatom has sunk into the surface, while 4 of the 6 atoms of the cluster that the energies use lie over 1.5 Å higher. So its bindings against lone adatoms include the cost of bringing those up, and don't say how atoms bind when they meet on top of the surface. A reacted structure lies 2.5 eV lower in r²SCAN+rVV10. Its own record lists doubts.", "r²SCAN+rVV10": 1.16, "PBEsol": 1.07, "rev-vdW-DF2": 1.03}], "agreement": {"margin": 0.05, "all methods": {"on_each_member's_sign": {"agree": 5, "disagree": 0}, "on_each_pair's_order": {"agree": 5, "disagree": 1, "too_close_to_tell": 4}}, "PBEsol against r²SCAN+rVV10": {"on_each_member's_sign": {"agree": 5, "disagree": 0}, "on_each_pair's_order": {"agree": 6, "disagree": 0, "too_close_to_tell": 4}, "mean_difference": -0.196, "mean_absolute_difference_as_percent_of_the_mean_size": 18.9, "mean_absolute_difference_in_changes_between_members_as_percent_of_their_mean_size": 83.3}, "rev-vdW-DF2 against r²SCAN+rVV10": {"on_each_member's_sign": {"agree": 5, "disagree": 0}, "on_each_pair's_order": {"agree": 5, "disagree": 0, "too_close_to_tell": 5}, "mean_difference": -0.086, "mean_absolute_difference_as_percent_of_the_mean_size": 9.4, "mean_absolute_difference_in_changes_between_members_as_percent_of_their_mean_size": 76.4}}}, {"quantity": "energy per atom over the bulk metal, in eV", "methods_and_checks": ["Slab DFT in our DFT code, on the lowest flat and heaped clusters that a search with learned potentials and DFT found. Each semilocal method relaxed those, and any hybrid's or VASP's values are single points. A positive binding is a gain. One that breaks or much stretches a bond of the slab counts as reacted, and is used only where no other was found, or where most clusters react. A cluster is heaped if an atom sits on top of others, or stands over 1.2 Å above one and clearly further from the slab, so an upright one counts. Any other is called flat, and can be tilted, puckered or even three-dimensional. Either may be a saddle. This method missed our own marks against measurements. In r²SCAN+rVV10, dimers' binding on metals had a median error of 47% (0.09 eV; always guessing the measured median gives 34%), too strong in 6 of 14, with the right sign in 10 of 11 changes over 0.1 eV. Lone atoms' binding, nearly all on metals, had a median error of 26% (0.53 eV; always guessing the measured median gives 15%), too strong in 21 of 26, with the right sign in 48 of 62 changes over 0.1 eV. Whether the flat cluster of six is the lower gave the observed wetting in 50 of 59 pairs, and wrongly said 'wets' in 9 and 'does not wet' in 0, while guessing that metals alone are wetted gets 50. No nitride, silica or passivated face was among these. The search can miss a form's lowest cluster, and the slab, its mesh or a sheet's cell can be too small. A search of twice the effort from another seed, on 25 random pairs whose surface mostly stays intact, ended over 0.1 eV lower for 8 of 129 structures and as much higher for 1 (by at most 1.2 eV, or 11% of that one's binding against free atoms). It found 6 forms that the first hadn't, and missed 3. With a denser mesh (and a metal one layer thicker) or a wider sheet, the binding per atom of 12 clusters of four against free atoms moved by at most 0.09 eV (2%). Heaped less flat moved by at most 0.11 eV (10% of its mean size), but for one case whose new search missed the lowest heap, by 2.0 eV."], "members": [{"member": "2 atoms", "note": "A reacted structure lies 1.1 eV lower in r²SCAN+rVV10. Its own record lists doubts.", "r²SCAN+rVV10": 1.72, "PBEsol": 1.55, "rev-vdW-DF2": 1.48}, {"member": "3 atoms", "note": "Its flat form's atoms differ in height by 1.6 Å, so that form isn't a level layer. A reacted structure lies 1.2 eV lower in r²SCAN+rVV10. Its own record lists doubts.", "r²SCAN+rVV10": 1.57, "PBEsol": 1.38, "rev-vdW-DF2": 1.34}, {"member": "4 atoms", "note": "Its flat form's atoms differ in height by 1.6 Å, so that form isn't a level layer. A reacted structure lies 2.0 eV lower in r²SCAN+rVV10. Its own record lists doubts.", "r²SCAN+rVV10": 1.44, "PBEsol": 1.27, "rev-vdW-DF2": 1.26}, {"member": "5 atoms", "note": "Its heaped form reaches 1.4 Å deeper than the flat one, into the surface or a hollow of it, and so isn't a mound on top. A reacted structure lies 1.6 eV lower in r²SCAN+rVV10. Its own record lists doubts.", "r²SCAN+rVV10": 1.36, "PBEsol": 1.19, "rev-vdW-DF2": 1.16}, {"member": "6 atoms", "note": "A reacted structure lies 2.5 eV lower in r²SCAN+rVV10. Its own record lists doubts.", "r²SCAN+rVV10": 1.3, "PBEsol": 1.12, "rev-vdW-DF2": 1.11}], "agreement": {"margin": 0.04, "all methods": {"on_each_member's_sign": {"agree": 5, "disagree": 0}, "on_each_pair's_order": {"agree": 10, "disagree": 0}}, "PBEsol against r²SCAN+rVV10": {"on_each_member's_sign": {"agree": 5, "disagree": 0}, "on_each_pair's_order": {"agree": 10, "disagree": 0}, "mean_difference": -0.176, "mean_absolute_difference_as_percent_of_the_mean_size": 11.9, "mean_absolute_difference_in_changes_between_members_as_percent_of_their_mean_size": 4.8}, "rev-vdW-DF2 against r²SCAN+rVV10": {"on_each_member's_sign": {"agree": 5, "disagree": 0}, "on_each_pair's_order": {"agree": 10, "disagree": 0}, "mean_difference": -0.208, "mean_absolute_difference_as_percent_of_the_mean_size": 14.1, "mean_absolute_difference_in_changes_between_members_as_percent_of_their_mean_size": 15.2}}}]}